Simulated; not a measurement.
{"material": "F-43m ZnSe(100) on Fm-3m BaO(100)", "family": "junctions of semiconductors and insulators", "design": {"substrate": "BaO", "film": "ZnSe", "fit": 1}, "method": "One abrupt interface between two stoichiometric slabs in vacuum, at 0 K, with the film strained to the substrate. Each crystal was relaxed beforehand in r²SCAN+rVV10 in VASP. The learned potential PET-MAD ranked its faces and endings, and with D3 chose the arrangement, and but for a ferromagnet set the film's thinning and inner displacements and each slab's far face, which DFT holds as they are. r²SCAN+rVV10 in our DFT code (PAW, 480 eV, dipole correction) relaxed up to 6 Å on each side of the interface, and the same atoms of each slab alone, for up to three pairs of endings. The values are those of the pair with the highest work of separation less what its two cuts cost in the potential. Band edges are those of the unstrained bulk crystals in HSE06, plus any spin–orbit shift from r²SCAN in VASP, lined up by the atoms' potentials in each slab's middle, and followed to the interface along any field there.", "check_against_measurements": {"summary": "The valence offsets were compared with published measurements on 103 pairs, whatever face was measured, and the conduction offsets on 40, many of them derived from measured gaps. They were 0.91 and 0.93 eV off (root mean square). Half of the valence offsets were within 0.38 eV, but 19 missed by over 1 eV, and the worst by 3.9 eV. Sorted afterwards, those with a face that is said to be made neutral by a partly filled plane, or with a warning of a field, did no better than predicting no change, and those with a gap of over 6 eV were about 1.2 eV off. The work and the dipole are unchecked. About a fifth of the library was added after this comparison: most of its magnets, ordered alloys and semimetals, every crystal of over 24 atoms, and those with Pr, Nd or a noble gas.", "properties": {"valence offset": {"bar": "missed, with a mean error in a change of 0.92 eV, against a bar of 0.35 and 1.76 for predicting no change", "least_change_taken_as_resolved": "0.95 eV"}, "conduction offset": {"bar": "missed, with a mean error in a change of 0.70 eV, against a bar of 0.35 and 1.42 for predicting no change", "least_change_taken_as_resolved": "0.95 eV"}}}, "known_limit": "Where a line on other endings gives only their values, their warnings weren't printed. Such an ending may have a field, charge in its bands, next to no gap or rearranged atoms, as about half of those in a test of junctions did. Our DFT code often warns that a k-mesh, which is shifted off Γ, lacks the crystal's symmetry. For 107 bulk crystals with that warning, the HSE06 gaps were within 0.1 eV of VASP's. Its effect on the slabs is untested.", "warnings": ["ZnSe's bare levels, and so the dipole, are those of its partly filled plane, and may be far from a real surface's.", "Nothing tests whether the two crystals would react, or whether this interface could be grown. Other faces, endings or oxygen contents can give very different values."], "substrate": {"formula": "BaO", "space_group": "Fm-3m", "lattice_lengths_A": [5.516, 5.516, 5.516], "face": "(100)", "cells_in_the_ending": 1, "outer_planes_before_relaxing": "BaO, BaO at 2.8 Å", "hse06_gap_eV": 3.23, "spin_orbit_coupling_included": true, "bare_ionisation_energy_eV": 4.07, "bare_electron_affinity_eV": 0.84}, "film": {"formula": "ZnSe", "space_group": "F-43m", "lattice_lengths_A": [5.645, 5.645, 5.645], "face": "(100)", "cells_in_the_ending": 2, "outer_planes_before_relaxing": "Zn, Se₂ at 1.4 Å, Zn₂ at 2.8 Å", "hse06_gap_eV": 2.34, "spin_orbit_coupling_included": true, "bare_ionisation_energy_eV": 5.79, "bare_electron_affinity_eV": 3.44}, "fit": "2 cells of ZnSe(100) on 2 of BaO(100), with [001] along [001], in 30.4 Å² and 56 atoms; the film is strained by −2.3% and −2.3% in the plane and +2.6% along its normal", "values": {"valence_offset_eV": 0.89, "conduction_offset_eV": 0.0, "work_of_separation_J_per_m2": 1.11, "shortest_distance_across_A": 1.94, "interface_dipole_eV": 2.61, "alignment": "between types I and II, as the two conduction edges are nearly level"}, "standard_errors": {}, "definitions": {"valence_offset_eV": "The film's valence edge less the substrate's.", "conduction_offset_eV": "The film's conduction edge less the substrate's.", "work_of_separation_J_per_m2": "The energy to part the interface into two relaxed slabs, with the film still strained.", "shortest_distance_across_A": "The shortest distance between an atom of the substrate and one of the film.", "interface_dipole_eV": "How far joining raises the film's levels against the substrate's, from where a common vacuum level puts them."}, "search": ["the learned potential PET-MAD, with D3's dispersion, relaxed 32 placings of 2 pairs of endings, and has a work of separation of 1.16 J/m² for this one", "BaO ends, before relaxing and in one cell of its face, in BaO, BaO at 2.8 Å", "ZnSe(100) is made neutral by a partly filled outer plane, and ends, before relaxing and in 2 cells of its face, in Zn, Se₂ at 1.4 Å, Zn₂ at 2.8 Å"], "other_endings": ["in the same DFT with ZnSe ending in Se, Zn₂ at 1.4 Å, Se₂ at 2.8 Å, which ranks 1.02 J/m² behind: valence offset −1.33 eV, conduction offset −2.21 eV, dipole +1.83 eV and work of separation 0.37 J/m²"], "bonding": "shortest distance across 1.94 Å (Zn–O, the film's atom first); contacts within 1.17 times their covalent radii and 0.7 Å of both atoms' shortest: Zn–O 3.3 per nm² at 1.94 Å, Se–Ba 13.1 per nm² at 3.52–3.56 Å", "structure": {"cell_A": [[3.901, 3.901, 0.0], [-3.901, 3.901, 0.0], [0.0, 0.0, 50.4]], "symbols": "Ba O Ba O Ba O Ba O Ba O Ba O Ba O Ba O Ba O Ba O Ba O Ba O Ba O Ba O Zn Se Se Zn Zn Se Se Zn Zn Se Se Zn Zn Se Se Zn Zn Se Se Zn Zn Se Se Zn Zn Se Se Zn", "substrate_atoms": 28, "positions_from_the_learned_potential_A": [[-0.0, 3.9, 6.63], [-1.96, 5.84, 6.77], [1.95, 1.95, 9.36], [-0.01, 3.9, 9.3], [-0.0, 3.9, 12.14], [1.95, 1.95, 12.14], [-1.95, 5.85, 14.9], [-0.0, 3.9, 14.9], [0.0, 3.9, 17.65], [1.95, 1.95, 17.65], [-1.95, 5.84, 20.41], [-0.03, 3.88, 20.48], [-0.02, 7.76, 23.23], [1.97, 2.19, 22.87], [-0.0, 7.8, 6.63], [1.95, 5.84, 6.77], [-1.95, 1.95, 9.36], [3.89, 3.9, 9.3], [0.0, 0.0, 12.14], [1.95, 5.85, 12.14], [-1.95, 1.95, 14.9], [0.0, 0.0, 14.9], [0.0, 0.0, 17.65], [1.95, 5.85, 17.65], [1.95, 5.84, 20.43], [-3.87, 3.9, 20.48], [0.03, 3.86, 23.23], [-1.94, 1.98, 23.35], [-0.0, 3.84, 43.77], [0.01, 6.07, 43.63], [0.01, 1.61, 43.63], [-1.94, 5.79, 42.13], [1.96, 5.79, 42.13], [1.95, 3.84, 40.67], [-1.93, 3.83, 40.67], [0.01, 3.84, 39.22], [0.01, 7.74, 39.22], [0.01, 5.79, 37.77], [0.01, 1.89, 37.77], [-1.94, 5.79, 36.32], [1.96, 5.79, 36.32], [1.96, 3.84, 34.87], [-1.94, 3.84, 34.87], [0.01, 3.84, 33.43], [0.01, 7.74, 33.43], [0.01, 5.79, 31.98], [0.01, 1.89, 31.98], [-1.94, 5.79, 30.53], [1.96, 5.79, 30.54], [1.95, 3.85, 29.09], [-1.95, 3.83, 29.08], [0.01, 3.84, 27.65], [-0.0, 7.74, 27.65], [-0.2, 5.79, 26.17], [0.21, 1.88, 26.18], [1.95, 5.83, 25.28]], "relaxed_positions_A": [[-0.0, 3.9, 6.63], [-1.96, 5.84, 6.77], [1.95, 1.95, 9.36], [-0.01, 3.9, 9.3], [0.0, 3.9, 12.14], [1.95, 1.95, 12.14], [-1.95, 5.85, 14.9], [0.0, 3.9, 14.9], [0.0, 3.9, 17.65], [1.95, 1.95, 17.65], [-1.95, 5.84, 20.39], [-0.03, 3.88, 20.48], [-0.02, 7.77, 23.22], [1.96, 2.2, 22.85], [-0.0, 7.8, 6.63], [1.95, 5.84, 6.77], [-1.95, 1.95, 9.36], [3.89, 3.9, 9.3], [0.0, 0.0, 12.14], [1.95, 5.85, 12.14], [-1.95, 1.95, 14.9], [0.0, 0.0, 14.9], [0.0, 0.0, 17.65], [1.95, 5.85, 17.65], [1.95, 5.83, 20.43], [-3.86, 3.89, 20.47], [0.02, 3.87, 23.22], [-1.95, 1.96, 23.32], [-0.0, 3.84, 43.79], [0.01, 6.07, 43.64], [0.01, 1.62, 43.64], [-1.94, 5.79, 42.14], [1.96, 5.79, 42.15], [1.94, 3.84, 40.68], [-1.93, 3.84, 40.68], [0.01, 3.84, 39.23], [0.01, 7.74, 39.23], [0.01, 5.79, 37.79], [0.01, 1.89, 37.79], [-1.94, 5.79, 36.34], [1.96, 5.79, 36.34], [1.96, 3.84, 34.89], [-1.94, 3.84, 34.89], [0.01, 3.84, 33.44], [0.01, 7.74, 33.44], [0.01, 5.79, 31.99], [0.01, 1.89, 31.99], [-1.94, 5.79, 30.54], [1.96, 5.79, 30.55], [1.95, 3.85, 29.1], [-1.95, 3.83, 29.1], [0.01, 3.84, 27.66], [-0.0, 7.74, 27.66], [-0.19, 5.79, 26.17], [0.2, 1.89, 26.17], [1.95, 5.83, 25.26]], "largest_force_eV_per_A": 0.023}, "run_times": ["structure search with the learned potential PET-MAD and D3 (56 atoms): 81 s on 16 vCPUs (AMD EPYC).", "r²SCAN+rVV10 potentials and edges of a bulk crystal in our DFT code, 2 runs (2 atoms): 4 to 5 s each on 16 vCPUs (AMD EPYC, Intel Xeon).", "HSE06 band edges of a bulk crystal in our DFT code, 2 runs (2 atoms): 5 to 6 s each on 16 vCPUs (AMD EPYC).", "r²SCAN+rVV10 relaxation of a slab in our DFT code, 5 runs (28 to 56 atoms): 21 to 172 s each on 16 vCPUs (AMD EPYC).", "r²SCAN+rVV10 single point of a slab in our DFT code, 5 runs (28 to 56 atoms): 9 to 63 s each on 16 vCPUs (AMD EPYC, Intel Xeon)."]}